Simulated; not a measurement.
{"property": "nucleation of a metal on a surface: a small cluster, flat against heaped", "metal": "Cu", "atoms": 3, "substrate": "TiN(111), with a full layer of O in the places of the next N", "series": ["Cu clusters on TiN(111), with a full layer of O in the places of the next N, by the number of atoms", "Clusters of 3 atoms on TiN(111), with a full layer of O in the places of the next N, by the metal", "Clusters of 3 Cu atoms, by the substrate"], "slab": "The slab was cut from the bulk crystal, with 7 atomic layers, of which 4 are Ti. The lowest 3 are held at the bulk's places. A held layer of O covers its back. Its cell has 108 atoms. The full, ordered layer is an idealised ending.", "method": "Plane-wave PAW DFT, with a dipole correction, a 3×3 k-mesh and 0.15 eV of Gaussian smearing, from which the energies are extrapolated to none. r²SCAN+rVV10 (cutoff 570 eV) chose the structures. RPBE (510 eV) and PBEsol (510 eV) relaxed those again wherever they give a value, with no wider search. All are on r²SCAN+rVV10's lattice. In the DFT code each final energy had a search for lower electronic states with collinear spins, which doesn't try every magnetic order. There is no spin–orbit, zero-point or thermal term, and no vibrations were calculated. The free atom is in each method's lowest state, which needn't be the real atom's.", "search": "The learned potentials PET-MAD-S v1.6.0 and PET-OMat-S v1.0.0 (with D3) and a third one relaxed 370 random, grown and altered starts, and any that split or came within 4.3 Å of its periodic image was dropped. r²SCAN+rVV10 at 450 eV on a 2×2 k-mesh shifted off Γ began to relax 11 of their low structures, and went on with 5, of which 2 had the full settings. A potential also chose some of the relaxations' steps, but every structure here ends on DFT's own forces (at most 0.06 eV/Å, or 0.08 in the other relaxed methods).", "definitions": "A cluster is heaped if an atom sits on top of others, or stands over 1.2 Å above one and clearly further from the slab, so an upright one counts. Any other is called flat, and can be tilted, puckered or even three-dimensional. Either may be a saddle. One under which a bond of the slab has parted counts apart, as reacted. Reactions, alloying and defects weren't searched for. But for their difference, the energies are of the lower of flat and heaped, and a positive binding is a gain.", "known_errors": "This method missed our own marks against measurements. In r²SCAN+rVV10, dimers' binding on metals had a median error of 47% (0.09 eV; always guessing the measured median gives 34%), too strong in 6 of 14, with the right sign in 10 of 11 changes over 0.1 eV. Lone atoms' binding, nearly all on metals, had a median error of 26% (0.53 eV; always guessing the measured median gives 15%), too strong in 21 of 26, with the right sign in 48 of 62 changes over 0.1 eV. Whether the flat cluster of six is the lower gave the observed wetting in 50 of 59 pairs, and wrongly said 'wets' in 9 and 'does not wet' in 0, while guessing that metals alone are wetted gets 50. No nitride, silica or passivated face was among these. A search of twice the effort from another seed, on 25 random pairs of this sort, ended over 0.1 eV lower for 8 of 129 structures and as much higher for 1 (by at most 1.2 eV, or 11% of that one's binding against free atoms). It found 6 forms that the first hadn't, and missed 3. With a denser mesh (and a metal one layer thicker) or a wider sheet, the binding per atom of 12 clusters of four against free atoms moved by at most 0.09 eV (2%). Heaped less flat moved by at most 0.11 eV (10% of its mean size), but for one case whose new search missed the lowest heap, by 2.0 eV.", "energies_eV": {"heaped less flat, for the whole cluster (positive if flat is lower)": {"r²SCAN+rVV10": -0.12, "RPBE": -0.47, "PBEsol": -0.19}, "binding per atom, against lone adatoms": {"r²SCAN+rVV10": 0.5, "RPBE": 0.74, "PBEsol": 0.44}, "binding of the last atom, against a lone adatom": {"r²SCAN+rVV10": 1.46, "RPBE": 1.68, "PBEsol": 1.52}, "energy per atom over the bulk metal": {"r²SCAN+rVV10": 1.64, "RPBE": 1.22, "PBEsol": 1.63}, "binding per atom, against free atoms": {"r²SCAN+rVV10": 2.49, "RPBE": 1.82, "PBEsol": 2.45}}, "agreement_on_the_sign": {"heaped less flat, for the whole cluster (positive if flat is lower)": "all 3 methods agree", "binding per atom, against lone adatoms": "all 3 methods agree"}, "structures_in_r²SCAN+rVV10": {"surface_cell_ang": [[10.35, 0.0], [-5.17, 8.96]], "flat": {"shape": "planar", "raised_atoms": 0, "distances_between_neighbours_ang": [2.31, 2.31, 2.31], "each_atom's_nearest_in_the_slab_ang": ["O 1.92", "O 1.92", "O 1.92"], "heights_over_the_clean_slab's_highest_atom_but_H_ang": [1.95, 1.95, 1.95], "largest_move_of_a_slab_atom_but_H_ang": 0.1, "bader_charge_e": 0.98, "atoms'_Hirshfeld_moments_muB": [0.0, 0.0, 0.0], "moment_of_the_cell_muB": 0.0, "work_function_eV": 4.79, "binding_within_the_cluster_lifted_off_and_frozen_eV": 3.94, "binding_of_that_frozen_cluster_to_the_slab_eV": 3.42, "distance_to_its_periodic_image_ang": 8.4, "atoms_from_its_middle_ang": ["Cu 1.33 0.00 0.00", "Cu -0.67 1.15 0.00", "Cu -0.67 -1.15 0.00"], "nearest_slab_atoms_ang": ["O -0.89 -1.55 -1.87", "O 1.79 -0.01 -1.87", "O -0.89 1.54 -1.87", "Ti 0.00 -0.01 -2.96"]}, "heaped": {"shape": "planar", "raised_atoms": 1, "distances_between_neighbours_ang": [2.28, 2.28, 2.3], "each_atom's_nearest_in_the_slab_ang": ["O 4.09", "O 1.87", "O 1.87"], "heights_over_the_clean_slab's_highest_atom_but_H_ang": [3.86, 1.9, 1.9], "largest_move_of_a_slab_atom_but_H_ang": 0.09, "bader_charge_e": 0.83, "atoms'_Hirshfeld_moments_muB": [0.0, 0.0, 0.0], "moment_of_the_cell_muB": 0.0, "work_function_eV": 4.12, "binding_within_the_cluster_lifted_off_and_frozen_eV": 3.95, "binding_of_that_frozen_cluster_to_the_slab_eV": 3.53, "distance_to_its_periodic_image_ang": 8.4, "atoms_from_its_middle_ang": ["Cu -0.04 -0.07 1.31", "Cu 1.02 -0.54 -0.65", "Cu -0.98 0.61 -0.65"], "nearest_slab_atoms_ang": ["O -1.26 0.89 -2.48", "O 1.40 -0.64 -2.48", "Ti -0.37 -0.64 -3.56", "O -1.23 -2.13 -2.53"]}}, "lone_adatom": {"binding_against_the_free_atom_eV": {"r²SCAN+rVV10": 2.0, "RPBE": 1.08, "PBEsol": 2.01}, "in_r²SCAN+rVV10": {"each_atom's_nearest_in_the_slab_ang": ["O 2.02, O 2.02, O 2.02"], "heights_over_the_clean_slab's_highest_atom_but_H_ang": [1.14], "largest_move_of_a_slab_atom_but_H_ang": 0.09, "bader_charge_e": 0.8, "atoms'_Hirshfeld_moments_muB": [0.0], "moment_of_the_cell_muB": 0.0, "work_function_eV": 4.78}}, "free_atom's_unpaired_electrons": {"r²SCAN+rVV10": 1.0, "RPBE": 1.0, "PBEsol": 1.0}, "bulk_metal_cohesive_energy_eV": {"r²SCAN+rVV10": 4.14, "RPBE": 3.04, "PBEsol": 4.08}, "clean_slab_in_r²SCAN+rVV10": {"work_function_eV": 5.64}, "other_runs": "Those of the lone adatom, the clean slab and the other references are in this pair's record of two atoms, and each smaller cluster's in its own.", "run_times": ["relaxations with a learned potential, and not DFT, 4 runs (111 atoms): 1 to 9 s each on one shared H100.", "search for a cluster's structures on the learned potential PET-MAD-S v1.6.0 (111 atoms): 624 s on 8 vCPUs (AMD EPYC).", "search for a cluster's structures on the learned potential PET-OMat-S v1.0.0 (111 atoms): 341 s on 8 vCPUs (AMD EPYC).", "r²SCAN+rVV10 points of a first look at a cluster, in the DFT code, 4 runs (111 atoms): 83 to 163 s each on 8 vCPUs (AMD EPYC, Intel Xeon).", "r²SCAN+rVV10 points of a first look at a cluster (first steps chosen on PET-MAD-S v1.6.0, corrected to them), in the DFT code, 4 runs (111 atoms): 101 to 176 s each on 8 vCPUs (AMD EPYC, Intel Xeon).", "r²SCAN+rVV10 points of a first look at a cluster (first steps chosen on PET-OMat-S v1.0.0, corrected to them), in the DFT code, 3 runs (111 atoms): 168 to 278 s each on 8 vCPUs (Intel Xeon).", "r²SCAN+rVV10 points that relax a cluster (first steps chosen on PET-OMat-S v1.0.0, corrected to them), in the DFT code (111 atoms): 202 s on 8 vCPUs (Intel Xeon).", "r²SCAN+rVV10 points that relax a cluster, with the search for lower states (first steps chosen on PET-MAD-S v1.6.0, corrected to them), in the DFT code (111 atoms): 1,030 s on 32 vCPUs (Intel Xeon).", "r²SCAN+rVV10 points that relax a cluster, with the search for lower states, in the DFT code (111 atoms): 583 s on 32 vCPUs (AMD EPYC).", "RPBE points that relax a cluster, with the search for lower states (first steps chosen on PET-MAD-S v1.6.0, corrected to them), in the DFT code (111 atoms): 206 s on 32 vCPUs (AMD EPYC).", "PBEsol points that relax a cluster, with the search for lower states (first steps chosen on PET-MAD-S v1.6.0, corrected to them), in the DFT code (111 atoms): 331 s on 32 vCPUs (AMD EPYC).", "r²SCAN+rVV10 single points of a cluster lifted off its slab, with the search for lower states, in the DFT code, 2 runs (3 atoms): 121 to 168 s each on 8 vCPUs (AMD EPYC, Intel Xeon).", "RPBE points that relax a cluster, with the search for lower states, in the DFT code (111 atoms): 283 s on 32 vCPUs (Intel Xeon).", "PBEsol points that relax a cluster, with the search for lower states, in the DFT code (111 atoms): 175 s on 32 vCPUs (AMD EPYC)."]}